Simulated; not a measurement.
{"material": "C2/m BiSe₂(10-1) on P4₂/nmc Zn₃P₂(101)", "family": "junctions of semiconductors and insulators", "design": {"substrate": "Zn3P2", "film": "BiSe2", "fit": 1}, "method": "One abrupt interface between two stoichiometric slabs in vacuum, at 0 K, with the film strained to the substrate. Indices are on the axes of each space group's standard setting. Each crystal was relaxed beforehand in r²SCAN+rVV10 in VASP. The learned potential PET-MAD ranked its faces and endings, and with D3 chose the arrangement, and but for magnetic metals and some other magnets set the film's thinning and inner displacements and each slab's far face, which DFT holds as they are. r²SCAN+rVV10 in our DFT code (PAW, 480 eV, dipole correction) relaxed up to 6 Å on each side of the interface, and the same atoms of each slab alone, for up to three pairs of endings. The values are those of the pair with the highest work of separation less the cost of its two cuts, which is the potential's less what the bare slabs gain in DFT. That pair's bare film is then compared, by its shape, with a table, made once beforehand, of the substrates that this library's calculations relaxed for the same cut of its face. Here the most like of them lies clearly above the lowest in a cell that tiles this one, of those with no more paired anions. So the film is also started from that lowest slab, strained to fit, and relaxed and run in the same way as the search's. It ends 0.07 J/m² lower, so the work of separation, the film's bare levels and the dipole are that film's. The field that carries the film's band edges to the interface in the joined cell is still fitted with the search's own film. Band edges are those of the unstrained bulk crystals in HSE06, plus any spin–orbit shift, lined up by the atoms' potentials in each slab's middle, and followed to the interface along any field there. The spin–orbit shifts of BiSe₂ are HSE06's own, on that build. They're how far the whole zone's edges move, against the mean potential, when the coupling is turned on. The spin–orbit shifts of Zn₃P₂ are from r²SCAN in VASP.", "check_against_measurements": {"summary": "The valence offsets were compared with published measurements on 103 pairs, whatever face was measured, and the conduction offsets on 40, many of them derived from measured gaps. They were 0.91 and 0.93 eV off (root mean square). Half of the valence offsets were within 0.38 eV, but 19 missed by over 1 eV, and the worst by 3.9 eV. Sorted afterwards, those with a face that is said to be made neutral by a partly filled plane, or with a warning of a field, did no better than predicting no change, and those with a gap of over 6 eV were about 1.2 eV off. The work and the dipole are unchecked. About a fifth of the library was added after this comparison: most of its magnets, ordered alloys and semimetals, every crystal of over 24 atoms, and those with Pr, Nd or a noble gas.", "properties": {"valence offset": {"bar": "missed, with a mean error in a change of 0.92 eV, against a bar of 0.35 and 1.76 for predicting no change", "least_change_taken_as_resolved": "0.95 eV"}, "conduction offset": {"bar": "missed, with a mean error in a change of 0.70 eV, against a bar of 0.35 and 1.42 for predicting no change", "least_change_taken_as_resolved": "0.95 eV"}}}, "known_limit": "Our DFT code often warns that a k-mesh, which is shifted off Γ, lacks the crystal's symmetry. For 107 bulk crystals with that warning, the HSE06 gaps were within 0.1 eV of VASP's. Its effect on the slabs is untested.", "warnings": ["Only those faces of Zn₃P₂ that have small cells were tried, so it may have one of lower energy.", "Nothing tests how far the two crystals would react in time, or whether this interface could be grown. Other faces, endings or oxygen contents can give very different values."], "caution": "Some of these results are doubtful; see the notes after them.", "substrate": {"formula": "Zn3P2", "space_group": "P4_2/nmc", "lattice_lengths_A": [7.996, 7.996, 11.306], "face": "(101)", "cells_in_the_ending": 1, "outer_planes_before_relaxing": "Zn₅, P₈ at 1.0 Å, Zn₄ at 1.6 Å, Zn₃ at 1.9 Å", "on_the_relaxed_bare_face": "each element's outermost atom lies at a depth of 0.0 Å for Zn and 0.3 Å for P", "hse06_gap_eV": 1.17, "r2scan_rvv10_gap_without_spin_orbit_coupling_eV": 0.67, "spin_orbit_coupling_included": true, "bare_ionisation_energy_eV": 4.55, "bare_electron_affinity_eV": 3.38}, "film": {"formula": "BiSe2", "space_group": "C2/m", "lattice_lengths_A": [16.756, 4.162, 12.138], "face": "(10-1)", "cells_in_the_ending": 1, "outer_planes_before_relaxing": "Bi, Se at 0.4 Å, Se at 1.0 Å, BiSe at 1.4 Å", "on_the_relaxed_bare_face": "each element's outermost atom lies at a depth of 0.0 Å for Se and 1.4 Å for Bi", "note": "The lattice lengths are the unstrained crystal's, and the bare levels the strained film's.", "hse06_gap_eV": 0.7, "r2scan_rvv10_gap_without_spin_orbit_coupling_eV": 1.05, "spin_orbit_coupling_included": true, "bare_ionisation_energy_eV": 5.79, "bare_electron_affinity_eV": 5.09}, "fit": "2 cells of BiSe₂(10-1) on 1 of Zn₃P₂(101), with [010] along [010], in 110.7 Å² and 256 atoms; the film is strained by +2.9% and −3.9% in the plane and +0.7% along its normal", "values": {"valence_offset_eV": -0.13, "conduction_offset_eV": -0.6, "work_of_separation_J_per_m2": 0.76, "shortest_distance_across_A": 2.3, "interface_dipole_eV": 1.11, "alignment": "between types I and II, as the two valence edges are nearly level"}, "standard_errors": {}, "definitions": {"valence_offset_eV": "The film's valence edge less the substrate's.", "conduction_offset_eV": "The film's conduction edge less the substrate's.", "work_of_separation_J_per_m2": "The energy to part the interface into two relaxed slabs, with the film still strained.", "shortest_distance_across_A": "The shortest distance between an atom of the substrate and one of the film.", "interface_dipole_eV": "How far joining raises the film's levels against the substrate's, from where a common vacuum level puts them."}, "search": ["the learned potential PET-MAD, with D3's dispersion, relaxed 32 placings of 2 pairs of endings, and has a work of separation of 0.87 J/m² for this one, against its own bare slabs", "Zn₃P₂ ends, before relaxing and in one cell of its face, in Zn₅, P₈ at 1.0 Å, Zn₄ at 1.6 Å, Zn₃ at 1.9 Å", "BiSe₂ ends, before relaxing and in one cell of its face, in Bi, Se at 0.4 Å, Se at 1.0 Å, BiSe at 1.4 Å"], "other_endings": ["with Zn₃P₂ ending in Zn₃, Zn₄ at 0.4 Å, P₈ at 1.0 Å, Zn₅ at 1.9 Å, the search's own cells rank 0.15 J/m² behind in the same DFT, and that pair was taken no further"], "bonding": "shortest distance across 2.30 Å (Se–P, the film's atom first); contacts within 1.17 times their covalent radii and 0.7 Å of both atoms' shortest: Se–P 0.9 per nm² at 2.30 Å, Se–Zn 5.4 per nm² at 2.40–2.53 Å, Bi–P 0.9 per nm² at 2.68 Å", "structure": {"cell_A": [[7.996, 0.0, 0.0], [0.0, 13.848, 0.0], [0.0, 0.0, 64.0]], "symbols": "Zn Zn Zn Zn Zn P P P P P P P P Zn Zn Zn Zn Zn Zn Zn Zn Zn Zn Zn Zn Zn Zn P P P P P P P P Zn Zn Zn Zn Zn Zn Zn Zn Zn Zn P P P P P P P P Zn Zn Zn Zn Zn Zn Zn Zn Zn Zn Zn Zn Zn Zn P P P P P P P P Zn Zn Zn Zn Zn Zn Zn Zn Zn Zn P P P P P P P P Zn Zn Zn Zn Zn Zn Zn Zn Zn Zn Zn Zn Zn Zn P P P P P P P P Zn Zn Zn Zn Zn Zn Zn Zn Zn Zn P P P P P P P P Zn Zn Zn Zn Zn Zn Zn Zn Zn Zn Zn Zn Zn Zn P P P P P P P P Zn Zn Zn Zn Zn Bi Se Se Bi Se Se Se Se Bi Se Se Bi Bi Se Se Bi Se Se Se Se Bi Se Se Bi Bi Se Se Bi Se Se Se Se Bi Se Se Bi Bi Se Se Bi Se Se Se Se Bi Se Se Bi Bi Se Se Bi Se Se Se Se Bi Se Se Bi Bi Se Se Bi Se Se Se Se Bi Se Se Bi Bi Se Se Bi Se Se Se Se Bi Se Se Bi Bi Se Se Bi Se Se Se Se Bi Se Se Bi", "substrate_atoms": 160, "positions_from_the_learned_potential_A": [[7.99, 9.31, 7.48], [5.9, 5.82, 7.47], [2.1, 5.82, 7.46], [3.99, 2.34, 7.33], [3.99, 9.12, 7.66], [7.99, 4.67, 7.63], [3.99, 4.59, 7.68], [8.0, 11.6, 7.88], [2.01, 1.18, 7.9], [1.93, 8.08, 7.83], [6.05, 8.09, 7.84], [5.97, 1.18, 7.9], [4.0, 11.48, 7.82], [7.99, 0.06, 7.53], [3.99, 13.73, 8.44], [5.99, 11.12, 8.9], [2.01, 11.12, 8.9], [1.48, 3.26, 8.9], [6.51, 3.26, 8.9], [0.01, 6.58, 9.01], [4.0, 4.73, 10.08], [2.26, 8.15, 10.24], [5.74, 8.15, 10.25], [6.0, 0.83, 10.33], [2.0, 0.83, 10.33], [7.99, 11.66, 10.62], [3.99, 11.53, 10.76], [7.99, 0.07, 11.18], [1.96, 10.33, 11.17], [2.04, 3.47, 11.16], [5.96, 3.47, 11.16], [6.03, 10.33, 11.17], [7.99, 6.9, 11.25], [4.0, 13.85, 11.2], [3.99, 6.84, 11.14], [0.0, 2.63, 12.08], [0.0, 9.02, 12.1], [6.26, 5.6, 12.11], [1.74, 5.6, 12.11], [4.0, 2.54, 12.14], [0.0, 13.61, 13.47], [4.0, 7.14, 13.5], [5.74, 10.55, 13.5], [2.26, 10.55, 13.5], [4.0, 13.53, 13.52], [0.0, 9.27, 14.4], [4.0, 9.26, 14.41], [0.0, 2.34, 14.41], [2.03, 5.79, 14.46], [1.97, 12.71, 14.46], [6.03, 12.71, 14.46], [5.97, 5.79, 14.46], [4.0, 2.26, 14.46], [0.0, 4.63, 14.92], [4.0, 4.55, 14.98], [6.02, 1.35, 15.11], [1.97, 1.35, 15.11], [1.74, 7.99, 15.31], [6.26, 7.99, 15.31], [0.0, 11.36, 15.41], [4.0, 9.41, 16.72], [2.26, 12.78, 16.82], [5.74, 12.78, 16.82], [5.97, 5.57, 17.02], [2.02, 5.57, 17.02], [0.0, 2.37, 17.16], [4.0, 2.29, 17.22], [0.0, 4.66, 17.67], [1.97, 1.14, 17.67], [2.03, 8.06, 17.67], [5.97, 8.06, 17.67], [6.03, 1.14, 17.67], [0.0, 11.51, 17.72], [4.0, 4.58, 17.72], [4.0, 11.5, 17.73], [0.0, 7.24, 18.61], [0.0, 13.63, 18.63], [6.26, 10.22, 18.63], [1.74, 10.22, 18.63], [4.0, 7.16, 18.66], [0.0, 4.38, 20.0], [4.0, 11.75, 20.03], [5.74, 1.32, 20.03], [2.26, 1.32, 20.03], [4.0, 4.3, 20.05], [0.0, 0.04, 20.93], [4.0, 0.03, 20.94], [0.0, 6.95, 20.94], [2.03, 10.4, 20.99], [1.97, 3.48, 20.99], [6.03, 3.48, 20.99], [5.97, 10.4, 20.99], [4.0, 6.88, 20.99], [0.0, 9.25, 21.45], [4.0, 9.17, 21.5], [6.02, 5.97, 21.64], [1.97, 5.97, 21.64], [1.74, 12.61, 21.84], [6.26, 12.61, 21.84], [0.0, 2.12, 21.94], [4.0, 0.18, 23.25], [2.26, 3.55, 23.35], [5.74, 3.55, 23.35], [5.97, 10.19, 23.55], [2.02, 10.19, 23.55], [0.0, 6.99, 23.68], [4.0, 6.91, 23.74], [0.0, 9.27, 24.2], [1.97, 5.75, 24.2], [2.03, 12.68, 24.2], [5.97, 12.68, 24.2], [6.03, 5.75, 24.2], [0.0, 2.28, 24.25], [4.0, 9.2, 24.25], [4.0, 2.26, 24.26], [0.0, 11.86, 25.14], [0.0, 4.4, 25.16], [6.26, 0.98, 25.16], [1.74, 0.98, 25.16], [4.0, 11.78, 25.19], [0.0, 9.0, 26.52], [5.74, 5.94, 26.56], [2.26, 5.94, 26.56], [4.0, 2.52, 26.56], [4.0, 8.91, 26.58], [7.93, 4.72, 27.48], [3.96, 4.67, 27.51], [0.01, 11.6, 27.43], [2.06, 1.16, 27.49], [1.95, 8.07, 27.49], [6.05, 8.09, 27.5], [5.96, 1.16, 27.51], [3.96, 11.5, 27.51], [0.02, 0.04, 28.07], [4.04, 13.76, 28.18], [6.0, 10.53, 27.76], [1.95, 10.62, 28.24], [1.67, 3.37, 28.3], [6.21, 3.38, 28.34], [0.15, 6.75, 28.6], [4.16, 4.85, 29.83], [2.41, 8.34, 29.79], [5.94, 8.18, 29.85], [6.12, 1.01, 30.04], [2.16, 1.01, 30.0], [7.93, 11.59, 30.08], [3.99, 11.49, 30.55], [0.14, 0.02, 30.72], [1.92, 10.46, 30.63], [1.9, 3.42, 30.65], [5.83, 3.38, 30.74], [6.02, 10.38, 30.69], [0.02, 7.01, 30.96], [4.13, 13.84, 30.78], [4.07, 7.04, 30.73], [0.05, 2.39, 31.73], [0.68, 9.0, 32.13], [6.89, 5.14, 31.76], [1.95, 5.68, 31.44], [3.86, 2.46, 31.73], [0.28, 6.33, 56.13], [4.53, 11.16, 56.67], [0.76, 3.94, 55.47], [2.51, 11.97, 54.97], [0.56, 0.39, 54.93], [2.24, 6.74, 54.22], [2.61, 8.97, 53.46], [4.6, 1.21, 52.71], [2.59, 3.42, 52.66], [0.55, 11.58, 52.25], [0.59, 5.36, 51.65], [0.58, 9.04, 51.28], [2.58, 12.7, 50.41], [2.58, 2.52, 50.04], [2.58, 10.14, 49.42], [4.58, 4.42, 49.1], [2.59, 6.64, 48.98], [4.58, 12.79, 48.27], [0.58, 1.12, 47.38], [2.58, 7.26, 46.67], [0.58, 9.49, 46.55], [2.58, 3.77, 46.23], [2.58, 11.39, 45.61], [2.58, 1.21, 45.24], [0.59, 4.87, 44.37], [4.58, 8.53, 44.0], [0.58, 2.31, 43.38], [2.58, 10.44, 43.06], [0.59, 12.65, 42.93], [2.58, 4.96, 42.22], [2.58, 7.14, 41.34], [4.57, 13.27, 40.63], [2.58, 1.65, 40.5], [0.58, 9.78, 40.18], [0.58, 3.55, 39.57], [0.58, 7.22, 39.19], [2.6, 10.98, 38.39], [2.53, 0.71, 37.94], [2.63, 8.4, 37.45], [4.49, 2.6, 37.02], [2.51, 4.95, 37.16], [4.59, 10.92, 36.14], [0.34, 13.21, 35.27], [2.89, 5.32, 33.66], [1.32, 6.78, 35.35], [3.01, 1.96, 33.93], [2.27, 9.11, 33.91], [2.43, 13.31, 33.28], [4.28, 6.33, 56.13], [0.53, 11.16, 56.67], [4.76, 3.94, 55.47], [6.51, 11.97, 54.97], [4.56, 0.39, 54.93], [6.24, 6.74, 54.22], [6.61, 8.97, 53.46], [0.61, 1.21, 52.71], [6.59, 3.42, 52.66], [4.54, 11.58, 52.25], [4.58, 5.36, 51.65], [4.58, 9.04, 51.28], [6.58, 12.7, 50.41], [6.58, 2.52, 50.04], [6.58, 10.14, 49.42], [0.59, 4.42, 49.1], [6.59, 6.64, 48.98], [0.58, 12.79, 48.27], [4.58, 1.12, 47.38], [6.57, 7.26, 46.67], [4.58, 9.49, 46.55], [6.58, 3.77, 46.23], [6.58, 11.39, 45.61], [6.58, 1.21, 45.24], [4.58, 4.87, 44.37], [0.59, 8.53, 44.0], [4.58, 2.31, 43.38], [6.58, 10.44, 43.06], [4.59, 12.65, 42.93], [6.58, 4.96, 42.22], [6.58, 7.14, 41.34], [0.58, 13.27, 40.63], [6.58, 1.65, 40.5], [4.58, 9.78, 40.18], [4.58, 3.55, 39.57], [4.58, 7.22, 39.19], [6.61, 10.83, 38.27], [6.53, 0.77, 37.9], [6.58, 8.29, 37.28], [0.58, 2.77, 36.98], [6.52, 4.84, 36.44], [0.61, 11.01, 36.17], [4.39, 13.13, 35.25], [6.9, 5.67, 34.18], [4.47, 7.6, 33.34], [7.07, 1.98, 33.89], [6.54, 10.05, 32.9], [6.45, 13.32, 33.21]], "relaxed_positions_A": [[7.99, 9.31, 7.48], [5.9, 5.82, 7.47], [2.1, 5.82, 7.46], [3.99, 2.34, 7.33], [3.99, 9.12, 7.66], [7.99, 4.67, 7.63], [3.99, 4.59, 7.68], [8.0, 11.6, 7.88], [2.01, 1.18, 7.9], [1.93, 8.08, 7.83], [6.05, 8.09, 7.84], [5.97, 1.18, 7.9], [4.0, 11.48, 7.82], [7.99, 0.06, 7.53], [3.99, 13.73, 8.44], [5.99, 11.12, 8.9], [2.01, 11.12, 8.9], [1.48, 3.26, 8.9], [6.51, 3.26, 8.9], [0.01, 6.58, 9.01], [4.0, 4.73, 10.08], [2.26, 8.15, 10.24], [5.74, 8.15, 10.25], [6.0, 0.83, 10.33], [2.0, 0.83, 10.33], [7.99, 11.66, 10.62], [3.99, 11.53, 10.76], [7.99, 0.07, 11.18], [1.96, 10.33, 11.17], [2.04, 3.47, 11.16], [5.96, 3.47, 11.16], [6.03, 10.33, 11.17], [7.99, 6.9, 11.25], [4.0, 13.85, 11.2], [3.99, 6.84, 11.14], [0.0, 2.63, 12.08], [0.0, 9.02, 12.1], [6.26, 5.6, 12.11], [1.74, 5.6, 12.11], [4.0, 2.54, 12.14], [0.0, 13.61, 13.47], [4.0, 7.14, 13.5], [5.74, 10.55, 13.5], [2.26, 10.55, 13.5], [4.0, 13.53, 13.52], [0.0, 9.27, 14.4], [4.0, 9.26, 14.41], [0.0, 2.34, 14.41], [2.03, 5.79, 14.46], [1.97, 12.71, 14.46], [6.03, 12.71, 14.46], [5.97, 5.79, 14.46], [4.0, 2.26, 14.46], [0.0, 4.63, 14.92], [4.0, 4.55, 14.98], [6.02, 1.35, 15.11], [1.97, 1.35, 15.11], [1.74, 7.99, 15.31], [6.26, 7.99, 15.31], [0.0, 11.36, 15.41], [4.0, 9.41, 16.72], [2.26, 12.78, 16.82], [5.74, 12.78, 16.82], [5.97, 5.57, 17.02], [2.02, 5.57, 17.02], [0.0, 2.37, 17.16], [4.0, 2.29, 17.22], [0.0, 4.66, 17.67], [1.97, 1.14, 17.67], [2.03, 8.06, 17.67], [5.97, 8.06, 17.67], [6.03, 1.14, 17.67], [0.0, 11.51, 17.72], [4.0, 4.58, 17.72], [4.0, 11.5, 17.73], [0.0, 7.24, 18.61], [0.0, 13.63, 18.63], [6.26, 10.22, 18.63], [1.74, 10.22, 18.63], [4.0, 7.16, 18.66], [0.0, 4.38, 20.0], [4.0, 11.75, 20.03], [5.74, 1.32, 20.03], [2.26, 1.32, 20.03], [4.0, 4.3, 20.05], [0.0, 0.04, 20.93], [4.0, 0.03, 20.94], [0.0, 6.95, 20.94], [2.03, 10.4, 20.99], [1.97, 3.48, 20.99], [6.03, 3.48, 20.99], [5.97, 10.4, 20.99], [4.0, 6.88, 20.99], [0.0, 9.25, 21.45], [4.0, 9.17, 21.5], [6.02, 5.97, 21.64], [1.97, 5.97, 21.64], [1.74, 12.61, 21.84], [6.26, 12.61, 21.84], [0.0, 2.12, 21.94], [4.0, 0.18, 23.25], [2.26, 3.55, 23.35], [5.74, 3.55, 23.35], [5.97, 10.19, 23.55], [2.02, 10.19, 23.55], [0.0, 6.99, 23.68], [4.0, 6.91, 23.74], [0.0, 9.27, 24.2], [1.97, 5.75, 24.2], [2.03, 12.68, 24.2], [5.97, 12.68, 24.2], [6.03, 5.75, 24.2], [0.0, 2.28, 24.25], [4.0, 9.2, 24.25], [4.0, 2.26, 24.26], [0.0, 11.86, 25.14], [0.0, 4.4, 25.16], [6.26, 0.98, 25.16], [1.74, 0.98, 25.16], [4.0, 11.78, 25.19], [0.0, 9.0, 26.52], [5.74, 5.94, 26.56], [2.26, 5.94, 26.56], [4.0, 2.52, 26.56], [4.0, 8.91, 26.58], [7.93, 4.71, 27.49], [3.97, 4.66, 27.52], [0.0, 11.59, 27.44], [2.04, 1.15, 27.5], [1.95, 8.06, 27.5], [6.05, 8.09, 27.49], [5.97, 1.16, 27.52], [3.96, 11.51, 27.51], [0.01, 0.03, 28.07], [4.03, 13.76, 28.18], [6.0, 10.55, 27.78], [1.95, 10.61, 28.23], [1.66, 3.35, 28.32], [6.2, 3.38, 28.36], [0.13, 6.74, 28.62], [4.16, 4.87, 29.83], [2.43, 8.33, 29.8], [5.97, 8.2, 29.84], [6.1, 1.01, 30.05], [2.14, 0.99, 30.0], [7.94, 11.61, 30.06], [3.99, 11.48, 30.56], [0.13, 0.02, 30.77], [1.91, 10.46, 30.65], [1.88, 3.44, 30.66], [5.81, 3.38, 30.77], [6.04, 10.39, 30.69], [0.02, 7.01, 30.99], [4.12, 13.83, 30.81], [4.12, 7.05, 30.73], [0.06, 2.4, 31.78], [0.69, 9.0, 32.15], [6.93, 5.11, 31.75], [1.98, 5.71, 31.44], [3.82, 2.47, 31.75], [0.28, 6.34, 56.13], [4.52, 11.17, 56.66], [0.76, 3.95, 55.47], [2.51, 11.98, 54.97], [0.56, 0.4, 54.93], [2.24, 6.75, 54.22], [2.61, 8.98, 53.46], [4.6, 1.22, 52.71], [2.59, 3.43, 52.66], [0.54, 11.59, 52.24], [0.58, 5.37, 51.64], [0.58, 9.05, 51.28], [2.58, 12.71, 50.41], [2.58, 2.53, 50.04], [2.58, 10.15, 49.42], [4.58, 4.43, 49.1], [2.59, 6.65, 48.97], [4.58, 12.8, 48.26], [0.58, 1.13, 47.38], [2.57, 7.27, 46.67], [0.58, 9.5, 46.54], [2.58, 3.78, 46.22], [2.57, 11.4, 45.61], [2.58, 1.22, 45.23], [0.58, 4.88, 44.36], [4.58, 8.54, 43.99], [0.58, 2.32, 43.38], [2.58, 10.44, 43.05], [0.59, 12.66, 42.93], [2.58, 4.97, 42.22], [2.57, 7.15, 41.33], [4.57, 13.28, 40.62], [2.58, 1.66, 40.5], [0.58, 9.79, 40.18], [0.58, 3.56, 39.56], [0.58, 7.23, 39.19], [2.62, 10.98, 38.39], [2.52, 0.71, 37.93], [2.63, 8.41, 37.46], [4.47, 2.62, 37.0], [2.48, 4.97, 37.17], [4.59, 10.92, 36.16], [0.33, 13.22, 35.28], [2.89, 5.32, 33.67], [1.32, 6.78, 35.34], [2.98, 1.91, 33.95], [2.32, 9.13, 33.91], [2.44, 13.25, 33.28], [4.27, 6.34, 56.13], [0.52, 11.17, 56.66], [4.76, 3.95, 55.47], [6.51, 11.98, 54.97], [4.56, 0.4, 54.93], [6.23, 6.75, 54.22], [6.6, 8.98, 53.46], [0.6, 1.22, 52.71], [6.59, 3.43, 52.66], [4.54, 11.59, 52.24], [4.58, 5.37, 51.64], [4.58, 9.05, 51.28], [6.58, 12.71, 50.41], [6.58, 2.53, 50.04], [6.58, 10.15, 49.42], [0.58, 4.43, 49.1], [6.58, 6.65, 48.97], [0.58, 12.8, 48.26], [4.57, 1.13, 47.38], [6.57, 7.27, 46.67], [4.58, 9.5, 46.54], [6.58, 3.78, 46.22], [6.57, 11.4, 45.61], [6.58, 1.22, 45.23], [4.58, 4.88, 44.36], [0.58, 8.54, 43.99], [4.58, 2.32, 43.38], [6.58, 10.44, 43.05], [4.59, 12.66, 42.93], [6.58, 4.97, 42.22], [6.57, 7.15, 41.33], [0.57, 13.28, 40.62], [6.57, 1.66, 40.5], [4.58, 9.79, 40.18], [4.57, 3.56, 39.56], [4.58, 7.23, 39.19], [6.62, 10.85, 38.27], [6.53, 0.78, 37.89], [6.58, 8.31, 37.28], [0.57, 2.76, 36.98], [6.49, 4.83, 36.5], [0.61, 11.01, 36.17], [4.37, 13.13, 35.29], [6.92, 5.59, 34.23], [4.51, 7.61, 33.33], [7.04, 1.98, 33.93], [6.55, 10.06, 32.91], [6.45, 13.31, 33.2]], "largest_force_eV_per_A": 0.061}, "notes_on_the_results": {"warnings": ["The joined cell has rearranged, moving an atom of Bi in BiSe₂ by 1.5 Å, and another search could end elsewhere.", "The crystals have begun to react or mix, and the values include that. These atoms have lost at least half of their shortest bonds to their own crystal, and are bonded to the other: 1 Se of BiSe₂ (from Se to Zn).", "Alone, the slab of BiSe₂ has rearranged, moving an atom of Se by 3.8 Å. Its bare levels are that slab's, and the work is measured against it.", "The joined cell is the search's own, and wasn't started again from the lower bare film, so it may not be the lowest. A lower one would have a higher work, and could have another line-up and dipole.", "The comparison with measurements had each search's own bare slabs and joined cell, so it doesn't test a work that is found this way.", "The comparison with measurements had no search of the whole zone, and took every spin–orbit shift from r²SCAN, so it doesn't test how the edges of BiSe₂ are found here."]}, "run_times": ["structure search with the learned potential PET-MAD and D3 (256 atoms): 667 s on 16 vCPUs (AMD EPYC).", "r²SCAN+rVV10 potentials and edges of a bulk crystal in our DFT code, 2 runs (12 to 40 atoms): 14 to 21 s each on 16 vCPUs (AMD EPYC).", "HSE06 band edges of a bulk crystal in our DFT code (40 atoms): 12 s on 60 vCPUs (AMD EPYC).", "HSE06 band edges of a bulk crystal in our DFT code (12 atoms): 15 s on 16 vCPUs (AMD EPYC).", "r²SCAN+rVV10 relaxation of a slab in our DFT code, 5 runs (96 to 256 atoms): 171 to 1,350 s each on 16 vCPUs (AMD EPYC, Intel Xeon).", "r²SCAN+rVV10 single point of a slab in our DFT code, 2 runs (256 atoms): 404 to 411 s each on 60 vCPUs (Intel Xeon).", "r²SCAN+rVV10 single point of a slab in our DFT code, 3 runs (96 to 160 atoms): 153 to 198 s each on 16 vCPUs (AMD EPYC, Intel Xeon).", "r²SCAN+rVV10 relaxation of the film that starts from the table's slab in our DFT code (96 atoms): 231 s on 16 vCPUs (Intel Xeon).", "r²SCAN+rVV10 single point of the film that starts from the table's slab in our DFT code (96 atoms): 236 s on 16 vCPUs (Intel Xeon).", "HSE06 band edges of Zn₃P₂, at listed points and over the zone, in our DFT code (40 atoms): 39 s on 16 vCPUs (AMD EPYC).", "HSE06 band edges of BiSe₂, at listed points and over the zone, in our DFT code (12 atoms): 23 s on 16 vCPUs (AMD EPYC).", "HSE06 band edges of BiSe₂ over the zone, without and with spin–orbit coupling, each started from r²SCAN, in our DFT code (12 atoms): 514 s on 16 vCPUs (Intel Xeon)."]}